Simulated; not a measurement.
{"material": "F-43m GaSb(110) on Pnma GeS(100)", "family": "junctions of semiconductors and insulators", "design": {"substrate": "GeS", "film": "GaSb", "fit": 1}, "method": "One abrupt interface between two stoichiometric slabs in vacuum, at 0 K, with the film strained to the substrate. Indices are on the axes of each space group's standard setting. Each crystal was relaxed beforehand in r²SCAN+rVV10 in VASP. The learned potential PET-MAD ranked its faces and endings, and with D3 chose the arrangement, and but for magnetic metals and some other magnets set the film's thinning and inner displacements and each slab's far face, which DFT holds as they are. r²SCAN+rVV10 in our DFT code (PAW, 480 eV, dipole correction) relaxed up to 6 Å on each side of the interface, and the same atoms of each slab alone, for up to three pairs of endings. The values are those of the pair with the highest work of separation less the cost of its two cuts, which is the potential's less what the bare slabs gain in DFT. Band edges are those of the unstrained bulk crystals in HSE06, plus any spin–orbit shift from r²SCAN in VASP, lined up by the atoms' potentials in each slab's middle, and followed to the interface along any field there.", "check_against_measurements": {"summary": "The valence offsets were compared with published measurements on 103 pairs, whatever face was measured, and the conduction offsets on 40, many of them derived from measured gaps. They were 0.91 and 0.93 eV off (root mean square). Half of the valence offsets were within 0.38 eV, but 19 missed by over 1 eV, and the worst by 3.9 eV. Sorted afterwards, those with a face that is said to be made neutral by a partly filled plane, or with a warning of a field, did no better than predicting no change, and those with a gap of over 6 eV were about 1.2 eV off. The work and the dipole are unchecked. About a fifth of the library was added after this comparison: most of its magnets, ordered alloys and semimetals, every crystal of over 24 atoms, and those with Pr, Nd or a noble gas.", "properties": {"valence offset": {"bar": "missed, with a mean error in a change of 0.92 eV, against a bar of 0.35 and 1.76 for predicting no change", "least_change_taken_as_resolved": "0.95 eV"}, "conduction offset": {"bar": "missed, with a mean error in a change of 0.70 eV, against a bar of 0.35 and 1.42 for predicting no change", "least_change_taken_as_resolved": "0.95 eV"}}}, "known_limit": "Our DFT code often warns that a k-mesh, which is shifted off Γ, lacks the crystal's symmetry. For 107 bulk crystals with that warning, the HSE06 gaps were within 0.1 eV of VASP's. Its effect on the slabs is untested.", "warnings": ["Nothing tests how far the two crystals would react in time, or whether this interface could be grown. Other faces, endings or oxygen contents can give very different values."], "substrate": {"formula": "GeS", "space_group": "Pnma", "lattice_lengths_A": [10.519, 3.602, 4.409], "face": "(100)", "cells_in_the_ending": 1, "outer_planes_before_relaxing": "GeS, GeS at 2.5 Å", "on_the_relaxed_bare_face": "each element's outermost atom lies at a depth of 0.0 Å for Ge and 0.3 Å for S", "hse06_gap_eV": 1.69, "r2scan_rvv10_gap_without_spin_orbit_coupling_eV": 1.3, "spin_orbit_coupling_included": true, "bare_ionisation_energy_eV": 5.16, "bare_electron_affinity_eV": 3.47}, "film": {"formula": "GaSb", "space_group": "F-43m", "lattice_lengths_A": [6.11, 6.11, 6.11], "face": "(110)", "cells_in_the_ending": 1, "outer_planes_before_relaxing": "GaSb, GaSb at 2.2 Å", "on_the_relaxed_bare_face": "each element's outermost atom lies at a depth of 0.0 Å for Sb and 0.8 Å for Ga", "note": "The lattice lengths are the unstrained crystal's, and the bare levels the strained film's.", "hse06_gap_eV": 0.61, "r2scan_rvv10_gap_without_spin_orbit_coupling_eV": 0.49, "spin_orbit_coupling_included": true, "bare_ionisation_energy_eV": 4.57, "bare_electron_affinity_eV": 3.96}, "fit": "3 cells of GaSb(110) on 5 of GeS(100), with [1-10] along [001], in 79.4 Å² and 166 atoms; the film is strained by +2.1% and −1.7% in the plane and +0.4% along its normal", "values": {"valence_offset_eV": 0.46, "conduction_offset_eV": -0.61, "work_of_separation_J_per_m2": 0.28, "shortest_distance_across_A": 3.38, "interface_dipole_eV": -0.13, "alignment": "straddling (type I), with the lower conduction edge in GaSb and the higher valence edge in GaSb"}, "standard_errors": {}, "definitions": {"valence_offset_eV": "The film's valence edge less the substrate's.", "conduction_offset_eV": "The film's conduction edge less the substrate's.", "work_of_separation_J_per_m2": "The energy to part the interface into two relaxed slabs, with the film still strained.", "shortest_distance_across_A": "The shortest distance between an atom of the substrate and one of the film.", "interface_dipole_eV": "How far joining raises the film's levels against the substrate's, from where a common vacuum level puts them."}, "search": ["the learned potential PET-MAD, with D3's dispersion, relaxed 32 placings, and has a work of separation of 0.25 J/m² for this one", "GeS ends, before relaxing and in one cell of its face, in GeS, GeS at 2.5 Å", "GaSb ends, before relaxing and in one cell of its face, in GaSb, GaSb at 2.2 Å"], "other_endings": [], "bonding": "shortest distance across 3.38 Å (Sb–Ge, the film's atom first); contacts within 1.17 times their covalent radii and 0.7 Å of both atoms' shortest: none", "structure": {"cell_A": [[0.0, 4.409, 0.0], [-18.01, 0.0, 0.0], [0.0, 0.0, 64.0]], "symbols": "Ge S S Ge Ge S S Ge Ge S S Ge Ge S S Ge Ge S S Ge Ge S S Ge Ge S S Ge Ge S S Ge Ge S S Ge Ge S S Ge Ge S S Ge Ge S S Ge Ge S S Ge Ge S S Ge Ge S S Ge Ge S S Ge Ge S S Ge Ge S S Ge Ge S S Ge Ge S S Ge Ge S S Ge Ge S S Ge Ge S S Ge Ge S S Ge Ge S S Ge Ga Sb Ga Sb Ga Sb Ga Sb Ga Sb Ga Sb Ga Sb Ga Sb Ga Sb Ga Sb Ga Sb Ga Sb Ga Sb Ga Sb Ga Sb Ga Sb Ga Sb Ga Sb Ga Sb Ga Sb Ga Sb Ga Sb Ga Sb Ga Sb Ga Sb Ga Sb Ga Sb Ga Sb Ga Sb Ga Sb Ga Sb Ga Sb Ga Sb", "substrate_atoms": 100, "positions_from_the_learned_potential_A": [[-11.71, 2.65, 7.37], [-13.51, 4.25, 7.69], [-11.7, 2.06, 9.72], [-13.5, 0.46, 10.02], [-11.71, 3.83, 12.74], [-13.51, 2.24, 13.03], [-11.71, 0.03, 15.1], [-13.51, 1.63, 15.4], [-11.71, 2.78, 18.0], [-13.51, 4.38, 18.29], [-11.71, 2.17, 20.36], [-13.51, 0.58, 20.66], [-11.71, 3.83, 23.26], [-13.51, 2.24, 23.55], [-11.71, 0.03, 25.62], [-13.51, 1.63, 25.92], [-11.72, 2.66, 28.66], [-13.5, 4.27, 28.93], [-11.71, 2.06, 31.03], [-13.52, 0.47, 31.33], [-8.11, 2.65, 7.37], [-9.9, 4.25, 7.69], [-8.1, 2.06, 9.72], [-9.9, 0.46, 10.02], [-8.1, 3.83, 12.74], [-9.91, 2.24, 13.03], [-8.1, 0.03, 15.1], [-9.91, 1.63, 15.4], [-8.1, 2.78, 18.0], [-9.91, 4.38, 18.29], [-8.1, 2.17, 20.36], [-9.91, 0.58, 20.66], [-8.1, 3.83, 23.26], [-9.91, 2.24, 23.55], [-8.1, 0.03, 25.62], [-9.91, 1.63, 25.92], [-8.1, 2.68, 28.61], [-9.92, 4.27, 28.92], [-8.11, 2.07, 30.94], [-9.9, 0.46, 31.27], [-4.5, 2.65, 7.37], [-6.3, 4.25, 7.69], [-4.5, 2.06, 9.72], [-6.3, 0.46, 10.02], [-4.5, 3.83, 12.74], [-6.3, 2.24, 13.03], [-4.5, 0.03, 15.1], [-6.3, 1.63, 15.4], [-4.5, 2.78, 18.0], [-6.3, 4.38, 18.29], [-4.5, 2.17, 20.36], [-6.3, 0.58, 20.66], [-4.5, 3.83, 23.26], [-6.3, 2.24, 23.55], [-4.5, 0.03, 25.62], [-6.3, 1.63, 25.92], [-4.5, 2.66, 28.66], [-6.3, 4.27, 28.95], [-4.5, 2.06, 31.01], [-6.32, 0.47, 31.31], [-0.9, 2.65, 7.37], [-2.7, 4.25, 7.69], [-0.9, 2.06, 9.72], [-2.7, 0.46, 10.02], [-0.9, 3.83, 12.74], [-2.7, 2.24, 13.03], [-0.9, 0.03, 15.1], [-2.7, 1.63, 15.4], [-0.9, 2.78, 18.0], [-2.7, 4.38, 18.29], [-0.9, 2.17, 20.36], [-2.7, 0.58, 20.66], [-0.9, 3.83, 23.26], [-2.7, 2.24, 23.55], [-0.9, 0.03, 25.62], [-2.7, 1.63, 25.92], [-0.9, 2.66, 28.64], [-2.69, 4.26, 28.91], [-0.89, 2.07, 30.99], [-2.69, 0.46, 31.3], [-15.31, 2.65, 7.37], [-17.11, 4.25, 7.69], [-15.31, 2.06, 9.72], [-17.11, 0.46, 10.02], [-15.31, 3.83, 12.74], [-17.11, 2.24, 13.03], [-15.31, 0.03, 15.1], [-17.11, 1.63, 15.4], [-15.31, 2.78, 18.0], [-17.11, 4.38, 18.29], [-15.31, 2.17, 20.36], [-17.11, 0.58, 20.66], [-15.31, 3.83, 23.26], [-17.11, 2.24, 23.55], [-15.31, 0.03, 25.62], [-17.11, 1.63, 25.92], [-15.3, 2.68, 28.62], [-17.11, 4.27, 28.96], [-15.32, 2.07, 30.96], [-17.11, 0.48, 31.3], [-15.9, 3.89, 55.87], [-14.65, 1.69, 56.63], [-13.37, 1.69, 54.28], [-11.88, 3.9, 54.16], [-16.34, 3.89, 52.0], [-14.84, 1.68, 52.04], [-13.35, 1.68, 49.85], [-11.86, 3.88, 49.85], [-16.35, 3.88, 47.68], [-14.86, 1.68, 47.68], [-13.35, 1.68, 45.51], [-11.86, 3.88, 45.51], [-16.35, 3.88, 43.35], [-14.86, 1.68, 43.35], [-13.35, 1.68, 41.18], [-11.86, 3.88, 41.18], [-16.35, 3.89, 39.0], [-14.85, 1.68, 38.99], [-13.39, 1.68, 36.76], [-11.88, 3.89, 36.85], [-15.93, 3.94, 35.03], [-14.62, 1.73, 34.4], [-9.89, 3.89, 55.87], [-8.64, 1.69, 56.63], [-7.37, 1.69, 54.28], [-5.87, 3.9, 54.16], [-10.33, 3.89, 52.0], [-8.84, 1.68, 52.04], [-7.34, 1.68, 49.85], [-5.86, 3.88, 49.85], [-10.35, 3.88, 47.68], [-8.86, 1.68, 47.68], [-7.34, 1.68, 45.51], [-5.86, 3.88, 45.51], [-10.35, 3.88, 43.35], [-8.86, 1.68, 43.35], [-7.34, 1.68, 41.18], [-5.86, 3.88, 41.18], [-10.35, 3.89, 39.02], [-8.87, 1.69, 39.02], [-7.4, 1.69, 36.8], [-5.9, 3.89, 36.91], [-9.9, 3.89, 35.13], [-8.62, 1.69, 34.44], [-3.89, 3.89, 55.87], [-2.64, 1.69, 56.63], [-1.37, 1.69, 54.28], [-17.88, 3.9, 54.16], [-4.33, 3.89, 52.0], [-2.83, 1.68, 52.04], [-1.34, 1.68, 49.85], [-17.87, 3.88, 49.85], [-4.34, 3.88, 47.68], [-2.86, 1.68, 47.68], [-1.34, 1.68, 45.51], [-17.87, 3.88, 45.51], [-4.34, 3.88, 43.35], [-2.86, 1.68, 43.35], [-1.34, 1.68, 41.18], [-17.87, 3.88, 41.18], [-4.32, 3.89, 39.03], [-2.83, 1.69, 38.98], [-1.37, 1.69, 36.73], [-17.86, 3.9, 36.82], [-3.97, 3.93, 35.16], [-2.72, 1.72, 34.44]], "relaxed_positions_A": [[-11.71, 2.65, 7.37], [-13.51, 4.25, 7.69], [-11.7, 2.06, 9.72], [-13.5, 0.46, 10.02], [-11.71, 3.83, 12.74], [-13.51, 2.24, 13.03], [-11.71, 0.03, 15.1], [-13.51, 1.63, 15.4], [-11.71, 2.78, 18.0], [-13.51, 4.38, 18.29], [-11.71, 2.17, 20.36], [-13.51, 0.58, 20.66], [-11.71, 3.83, 23.26], [-13.51, 2.24, 23.55], [-11.71, 0.03, 25.62], [-13.51, 1.63, 25.92], [-11.72, 2.67, 28.65], [-13.51, 4.27, 28.92], [-11.71, 2.06, 31.02], [-13.52, 0.46, 31.29], [-8.11, 2.65, 7.37], [-9.9, 4.25, 7.69], [-8.1, 2.06, 9.72], [-9.9, 0.46, 10.02], [-8.1, 3.83, 12.74], [-9.91, 2.24, 13.03], [-8.1, 0.03, 15.1], [-9.91, 1.63, 15.4], [-8.1, 2.78, 18.0], [-9.91, 4.38, 18.29], [-8.1, 2.17, 20.36], [-9.91, 0.58, 20.66], [-8.1, 3.83, 23.26], [-9.91, 2.24, 23.55], [-8.1, 0.03, 25.62], [-9.91, 1.63, 25.92], [-8.1, 2.69, 28.58], [-9.92, 4.27, 28.91], [-8.11, 2.06, 30.92], [-9.9, 0.46, 31.25], [-4.5, 2.65, 7.37], [-6.3, 4.25, 7.69], [-4.5, 2.06, 9.72], [-6.3, 0.46, 10.02], [-4.5, 3.83, 12.74], [-6.3, 2.24, 13.03], [-4.5, 0.03, 15.1], [-6.3, 1.63, 15.4], [-4.5, 2.78, 18.0], [-6.3, 4.38, 18.29], [-4.5, 2.17, 20.36], [-6.3, 0.58, 20.66], [-4.5, 3.83, 23.26], [-6.3, 2.24, 23.55], [-4.5, 0.03, 25.62], [-6.3, 1.63, 25.92], [-4.5, 2.67, 28.64], [-6.3, 4.27, 28.95], [-4.5, 2.06, 31.0], [-6.31, 0.48, 31.29], [-0.9, 2.65, 7.37], [-2.7, 4.25, 7.69], [-0.9, 2.06, 9.72], [-2.7, 0.46, 10.02], [-0.9, 3.83, 12.74], [-2.7, 2.24, 13.03], [-0.9, 0.03, 15.1], [-2.7, 1.63, 15.4], [-0.9, 2.78, 18.0], [-2.7, 4.38, 18.29], [-0.9, 2.17, 20.36], [-2.7, 0.58, 20.66], [-0.9, 3.83, 23.26], [-2.7, 2.24, 23.55], [-0.9, 0.03, 25.62], [-2.7, 1.63, 25.92], [-0.9, 2.67, 28.62], [-2.7, 4.27, 28.9], [-0.89, 2.06, 30.98], [-2.69, 0.46, 31.27], [-15.31, 2.65, 7.37], [-17.11, 4.25, 7.69], [-15.31, 2.06, 9.72], [-17.11, 0.46, 10.02], [-15.31, 3.83, 12.74], [-17.11, 2.24, 13.03], [-15.31, 0.03, 15.1], [-17.11, 1.63, 15.4], [-15.31, 2.78, 18.0], [-17.11, 4.38, 18.29], [-15.31, 2.17, 20.36], [-17.11, 0.58, 20.66], [-15.31, 3.83, 23.26], [-17.11, 2.24, 23.55], [-15.31, 0.03, 25.62], [-17.11, 1.63, 25.92], [-15.31, 2.69, 28.6], [-17.11, 4.27, 28.95], [-15.31, 2.07, 30.94], [-17.1, 0.48, 31.28], [-15.91, 3.92, 55.84], [-14.65, 1.71, 56.6], [-13.38, 1.72, 54.26], [-11.89, 3.92, 54.13], [-16.34, 3.91, 51.98], [-14.85, 1.71, 52.02], [-13.36, 1.7, 49.83], [-11.87, 3.91, 49.83], [-16.36, 3.91, 47.66], [-14.87, 1.7, 47.66], [-13.36, 1.7, 45.49], [-11.87, 3.91, 45.49], [-16.36, 3.91, 43.32], [-14.87, 1.7, 43.32], [-13.36, 1.7, 41.16], [-11.87, 3.91, 41.16], [-16.35, 3.9, 38.99], [-14.86, 1.7, 38.97], [-13.4, 1.7, 36.74], [-11.88, 3.9, 36.82], [-15.93, 3.95, 35.03], [-14.61, 1.75, 34.36], [-9.9, 3.92, 55.84], [-8.65, 1.71, 56.6], [-7.38, 1.72, 54.26], [-5.88, 3.92, 54.13], [-10.34, 3.91, 51.98], [-8.85, 1.71, 52.02], [-7.35, 1.7, 49.83], [-5.87, 3.91, 49.83], [-10.36, 3.91, 47.66], [-8.87, 1.7, 47.66], [-7.35, 1.7, 45.49], [-5.87, 3.91, 45.49], [-10.36, 3.91, 43.32], [-8.87, 1.7, 43.32], [-7.35, 1.7, 41.16], [-5.87, 3.91, 41.16], [-10.36, 3.91, 39.0], [-8.87, 1.7, 38.99], [-7.4, 1.71, 36.79], [-5.9, 3.92, 36.88], [-9.9, 3.91, 35.1], [-8.6, 1.71, 34.41], [-3.9, 3.92, 55.84], [-2.65, 1.71, 56.6], [-1.38, 1.72, 54.26], [-17.89, 3.92, 54.13], [-4.34, 3.91, 51.98], [-2.84, 1.71, 52.02], [-1.35, 1.7, 49.83], [-17.87, 3.91, 49.83], [-4.35, 3.91, 47.66], [-2.87, 1.7, 47.66], [-1.35, 1.7, 45.49], [-17.87, 3.91, 45.49], [-4.35, 3.91, 43.32], [-2.87, 1.7, 43.32], [-1.35, 1.7, 41.16], [-17.87, 3.91, 41.16], [-4.32, 3.91, 39.01], [-2.83, 1.7, 38.96], [-1.38, 1.72, 36.72], [-17.87, 3.92, 36.8], [-3.96, 3.95, 35.12], [-2.7, 1.74, 34.39]], "largest_force_eV_per_A": 0.027}, "run_times": ["structure search with the learned potential PET-MAD and D3 (166 atoms): 283 s on 16 vCPUs (AMD EPYC).", "r²SCAN+rVV10 potentials and edges of a bulk crystal in our DFT code, 2 runs (2 to 8 atoms): 4 to 6 s each on 16 vCPUs (AMD EPYC, Intel Xeon).", "HSE06 band edges of a bulk crystal in our DFT code, 2 runs (2 to 8 atoms): 6 to 8 s each on 16 vCPUs (AMD EPYC).", "r²SCAN+rVV10 relaxation of a slab in our DFT code, 3 runs (66 to 166 atoms): 97 to 438 s each on 16 vCPUs (AMD EPYC).", "r²SCAN+rVV10 single point of a slab in our DFT code (166 atoms): 152 s on 60 vCPUs (AMD EPYC).", "r²SCAN+rVV10 single point of a slab in our DFT code, 2 runs (66 to 100 atoms): 61 to 94 s each on 16 vCPUs (AMD EPYC)."]}